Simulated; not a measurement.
{"formula": "Ge2OF5", "space_group": "C2/m", "property": "effective masses", "method": {"name": "r²SCAN without spin–orbit coupling or phonons, as the bare bands' conductivity masses, averaged over each edge's carriers at 300 K", "program": "The DFT code and BoltzTraP2 26.3.1", "known_error": "In our tests against HSE06 with spin–orbit coupling, r²SCAN's mean masses were 8% off for the electrons of 12 semiconductors and 13% off for the holes of nine, which were mostly too light."}, "notes": ["A carrier's mass is the harmonic mean over directions.", "The distance to the next band is the least at one k-point, among the states within 0.1 eV of the edge.", "Coordinates of k are in the reciprocal axes of the conventional cell.", "The remaining notes are on the crystal's structure and ground state.", "The gap of a halide in r²SCAN is typically 25 to 35% too narrow, by our tests."], "values": {"electron_mass_mₑ": 0.58, "electron_masses_by_direction_mₑ": {"along b": 0.47, "at 11° from a": 0.57, "at 11° from the normal to the ab plane": 0.79}, "electron_density_of_states_mass_mₑ": 0.59, "effective_density_of_conduction_states_at_300_K_per_cm3": 1.1e+19, "conduction_bottom_at": "zone-boundary point k = (0, 0, 0.5)", "distance_to_the_next_conduction_band_eV": 1.57, "hole_mass_mₑ": 2.7, "hole_masses_by_direction_mₑ": {"along b": 1.0, "at 6° from c": 11, "at 6° from the normal to the bc plane": 21}, "hole_density_of_states_mass_mₑ": 7.1, "effective_density_of_valence_states_at_300_K_per_cm3": 4.7e+20, "valence_top_at": "near k = (0.04, 0.57, −0.49)", "distance_to_the_next_valence_band_eV": 0.71}, "structure": {"cell": {"a": 8.509, "b": 6.208, "c": 7.698, "beta": 116.32}, "sites": [["Ge", "2a", 0, 0, 0], ["Ge", "2c", 0, 0, 0.5], ["Ge", "4i", 0.4726, 0, 0.1728], ["O", "4g", 0, 0.3064, 0], ["F", "4i", 0.1076, 0, 0.2548], ["F", "4i", 0.2173, 0, 0.9933], ["F", "4i", 0.3032, 0, 0.6531], ["F", "8j", 0.0838, 0.2977, 0.7024]], "relaxed_in": "r²SCAN", "starting_structure": "a guess, made by putting other elements into another crystal's structure, and relaxing or resizing it with learned potentials"}, "ground_state": {"method": "r²SCAN", "program": "dft", "energy_above_hull_meV_per_atom": 0, "magnetic_order": "none"}, "run_times": {"this_property": ["r²SCAN single point with band energies, 5 runs (16 atoms, 63 k-points): from 10 s (bands at 84 k-points) to 17 s (bands at 320 k-points) on 16 vCPUs (AMD EPYC), summing to 70 s.", "r²SCAN single point with band energies (16 atoms, 63 k-points, bands at 1 k-point): 8 s on 4 vCPUs (AMD EPYC).", "BoltzTraP2, band interpolation and Boltzmann transport (16 atoms, 2 bands, 592 irreducible k-points): 6 s on 4 vCPUs (Intel Xeon).", "Together these used 20 vCPU-minutes."]}}